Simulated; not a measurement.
{"formula": "SrBO2(OH)", "space_group": "P2_1/c", "property": "effective masses", "method": {"name": "r²SCAN without spin–orbit coupling or phonons, as the bare bands' conductivity masses, averaged over each edge's carriers at 300 K", "program": "The DFT code and BoltzTraP2 26.3.1", "known_error": "In our tests against HSE06 with spin–orbit coupling, r²SCAN's mean masses were 8% off for the electrons of 12 semiconductors and 13% off for the holes of nine, which were mostly too light."}, "notes": ["A carrier's mass is the harmonic mean over directions.", "The distance to the next band is the least at one k-point, among the states within 0.1 eV of the edge.", "Coordinates of k are in the reciprocal axes of the conventional cell.", "The remaining notes are on the crystal's structure and ground state.", "The gap in r²SCAN is typically 20 to 30% too narrow, by our tests."], "structure": {"cell": {"a": 3.905, "b": 9.877, "c": 8.044, "beta": 112.55}, "sites": [["Sr", "4e", 0.0755, 0.0139, 0.2747], ["H", "4e", 0.1775, 0.7334, 0.6147], ["B", "4e", 0.3107, 0.2467, 0.1004], ["O", "4e", 0.0159, 0.1707, 0.9715], ["O", "4e", 0.3149, 0.1166, 0.5874], ["O", "4e", 0.4469, 0.6708, 0.2652]], "relaxed_in": "r²SCAN", "starting_structure": "a guess, made by putting other elements into another crystal's structure, and relaxing or resizing it with learned potentials"}, "values": {"electron_mass_mₑ": 0.52, "electron_masses_by_direction_mₑ": {"at 3° from [10−1]": 0.45, "at 24° from the normal to the bc plane": 0.55, "along b": 0.56}, "electron_density_of_states_mass_mₑ": 0.51, "effective_density_of_conduction_states_at_300_K_per_cm3": 9.2e+18, "conduction_bottom_at": "Γ", "distance_to_the_next_conduction_band_eV": 1.18, "hole_mass_mₑ": 2.8, "hole_masses_by_direction_mₑ": {"at 26° from [101]": 1.4, "along b": 2.8, "at 14° from [10−1]": 46}, "hole_density_of_states_mass_mₑ": 6.2, "effective_density_of_valence_states_at_300_K_per_cm3": 3.8e+20, "valence_top_at": "near k = (0.15, 0, −0.3)", "distance_to_the_next_valence_band_eV": 0.0}, "ground_state": {"method": "r²SCAN", "program": "dft", "energy_above_hull_meV_per_atom": 0, "magnetic_order": "none"}, "notes_on_the_results": {"notes": ["The valence band comes within 0.02 eV of its top at Γ too."]}, "run_times": {"this_property": ["r²SCAN single point with band energies, 5 runs (24 atoms, 36 k-points): from 10 s (bands at 68 k-points) to 21 s (bands at 284 k-points) on 16 vCPUs (Intel Xeon), summing to 77 s.", "r²SCAN single point with band energies (24 atoms, 36 k-points, bands at 1 k-point): 14 s on 4 vCPUs (Intel Xeon).", "BoltzTraP2, band interpolation and Boltzmann transport (24 atoms, 5 bands, 576 irreducible k-points): 7 s on 4 vCPUs (AMD EPYC).", "Together these used 22 vCPU-minutes."]}}